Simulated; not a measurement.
{"series": "Thermal ALD from Ir(cod)Cp and O3", "what_changes": "the film or its face", "about": "These values are gathered from the members' own records, and the series may have further members that aren't given here. A pair of members is compared in the methods that have both. The methods disagree on it if two put it in opposite orders, each by more than any stated margin, and it's otherwise too close to tell if one is within that margin. Signs are counted likewise. A percentage is null where the mean size is within the margin. Agreement between methods doesn't show that they're right.", "quantities": [{"quantity": "the lowest temperature at which the film grows, limited or not, in K", "methods_and_checks": ["Our own mean-field simulations of thermal ALD on one face of the film, every 25 °C from 50 to 650 °C, with rate constants from plane-wave DFT: rev-vdW-DF2's structures and vibrations, and each functional's single points. Doses are 10 Pa of the precursor for 2 s and 100 Pa of each co-reactant for 10 s. optB88-vdW is close kin to rev-vdW-DF2, and RPBE has no dispersion, which can give a molecule a false barrier to landing. The model has only the film's own surface and buries free carbon only where a quantity says so, so it can miss the decomposition that ends a real window. It assumes that by-products never return, so that an uphill cycle can run, that a dose of Si or B limits itself, and that just one layer of a compound film can react in a cycle, and mixes freely. It also assumes that H and a co-reactant's own species don't crowd the precursor's, though in DFT's layers they do. Many windows rest on that, so a note gives rev-vdW-DF2's value with shared crowding where it differs. Each cycle has its own list of steps, whose choice can change a carbon-bearing precursor's growth hundreds of times, and decide whether there is any. A full layer can jam, since a step's products need their whole size in it, which can give a false lack of growth. Growth can be very sensitive to those sizes: making one residue 7% smaller cut one cycle's a hundredfold, and giving fragments that differ only in H their own sizes, in place of one, moved some onsets by over 200 K, in several functionals alike. Growth counts as the film's where it's near its composition, the precursor doesn't go on depositing with its residues, and no one foreign solid stays favoured, with over one atom a nm² of its foreign elements on the face, through all the doses (in unlimited growth, the precursor's) of the last cycle, or of most of the last ones where they swing. One usually is after some dose, so a real film may be impure. Growth doesn't count as self-limited where a longer dose of the precursor, or of a co-reactant with Al or Zn, was found to raise the deposit steeply, to several layers. All four functionals put every checked deposition from a halide, a carbonyl or RuO4 too far uphill, by about half of its enthalpy's mean size, so a lack of growth, or etching, may be false even where they agree. This model missed our pass mark against published processes (70% of each outcome right, and temperatures within 50 K, better than guessing their median and 75% in order). So did an earlier version, whose cases guided its changes. It ran at its own doses, on flat faces, and is fitted to no case, but wasn't built blind to any. Growth counted, self-limited or not, at any temperature that the paper tried, unless one foreign solid stayed favoured. The figures are rev-vdW-DF2's. Its new cases are too few for a pass. Of 6 processes that grew the metal, it grew it in 3, but all of those are just old cases with one more dose. In 6 that grew an oxide or a nitride, it grew no metal, but nothing else either. For 7 precursors, its temperatures of decomposition were a mean 219 K from the published ones (42% of the absolute temperature; +162 K with its sign), or 120 K (23%; +40 K) if their carbon can become graphite, against 85 K for guessing their median. Many of the published ones are only upper bounds, and one is disputed. On the old cases, which are no test of the changes, it grew the metal in 19 of the 24 that did (RPBE in 4, and rev-vdW-DF2 in 2 if every adsorbate crowds every other), and wrongly in 3 of the 11 that didn't. It was off by 78 K (16%; +58 K) in 18 lowest reported temperatures of growth, against 47 K for guessing, and by 267 K (50%; +255 K) in 8 of decomposition, or 126 K (24%; +37 K) with graphite, against 86 K. Temperatures outside 50 to 650 °C count as those ends, and without graphite 9 of the 15 precursors didn't decompose below 650 °C. Most of the processes that grew the metal burn the ligands of Ru, Rh or Ir, and none confirms the model's growth from a chloride, or of a silicide or an aluminide. The model also missed our pass mark on published processes for Co, Cu, Ni, Pt, W and four nitrides, with no silicide or aluminide among them. They were listed beforehand, but the model was then changed after runs on closely related cycles, and a few weren't calculated. In rev-vdW-DF2 it grew the metal in 13 of 15 that did (7 if every adsorbate crowds every other, and 4 in RPBE), though two of those were only a Cu precursor's own decomposition. The count stayed at 13 until more of nitrogen's steps were added, which made it 14, but that came after these results had been seen, so the gain is no test. It grew the metal in just 2 of 12 more that had been set aside as poorer tests. It grew a conducting nitride in 2 of 10 that did, and only from 450 °C. Of 28 that gave an oxide, another nitride or nothing, it wrongly grew the conductor in 11 (4 with that crowding), and nothing in 14. With O₂ or O₃ as the only co-reactant, all 12 processes of Co, Cu, Ni and W really gave oxides, but it gave the metal in 7. It was off by a mean 122 K (23% of the absolute temperature; +89 K with its sign) in 11 lowest reported temperatures of growth, most of all on the nitrides, against 79 K for guessing their median. In 11 temperatures of decomposition, many only bounds and none on Cu or Ni, it was off by 264 K (51%; +264 K), or 135 K (26%; +84 K) with graphite, against 66 K. Those figures count as 650 °C the 2 that didn't grow below that, and the 7 that didn't decompose (1 with graphite)."], "members": [{"member": "Ir(100)", "note": "None up to 923 K in RPBE. With shared crowding, none. At 300 °C rev-vdW-DF2 favours solid C after Ir(cod)Cp, by 0.90 eV an atom; and IrO2 after O3, by 0.43 eV an atom. The model keeps such atoms on top, for another dose to remove, so a real film may be less pure, or that solid. The precursor's carbon has no sink in the model's main runs, so any that stays shuts the face, and limits the growth by assumption. A lack of deposition by the precursor alone, or a window's upper end, is therefore no sign that it's stable. In the other limit, if its carbon can also become graphite with no barrier, which may be too easy, the precursor alone first goes on depositing at 300 °C in rev-vdW-DF2. Only bare C atoms and chains become graphite, so any other fragments can jam the face, and delay that by over 100 K. IrO2 or IrO3 leaves as fast as its vapour pressure in the model allows at 325 to 650 °C in rev-vdW-DF2; 500 to 650 °C in r²SCAN+rVV10; 350 to 650 °C in optB88-vdW. That rate is an upper bound, and the pressure can be several powers of ten off, so any etching, onset or end of growth there is unsure. At 250 °C in r²SCAN+rVV10 the cycles don't settle, but swing, and their mean is given. Such swings need the model's uniform layer, and may not be real. Up to 400 °C the film is etched as IrO3 in only some functionals (400 °C in rev-vdW-DF2; 400 °C in optB88-vdW; 50 to 400 °C in RPBE), so that may be their error. At 50 °C that gas's vapour pressure is about 1e-21 Pa in rev-vdW-DF2, 1e-30 Pa in r²SCAN+rVV10, 1e-22 Pa in optB88-vdW and 1e2 Pa in RPBE.", "rev-vdW-DF2": 498.0, "r²SCAN+rVV10": 523.0, "optB88-vdW": 523.0}, {"member": "Ir(111)", "note": "None up to 923 K in rev-vdW-DF2 and RPBE. The cycles already deposit from 748 K in r²SCAN+rVV10 (solid C), and only the favouring of that solid keeps this from counting. How much of it would form wasn't calculated. The precursor's carbon has no sink in the model's main runs, so any that stays shuts the face, and limits the growth by assumption. A lack of deposition by the precursor alone, or a window's upper end, is therefore no sign that it's stable. In the other limit, if its carbon can also become graphite with no barrier, which may be too easy, the precursor alone first goes on depositing at 450 °C in rev-vdW-DF2. Only bare C atoms and chains become graphite, so any other fragments can jam the face, and delay that by over 100 K. IrO2 or IrO3 leaves as fast as its vapour pressure in the model allows at 325 to 350 and 425 to 650 °C in rev-vdW-DF2; 500 to 650 °C in r²SCAN+rVV10; 350 to 650 °C in optB88-vdW. That rate is an upper bound, and the pressure can be several powers of ten off, so any etching, onset or end of growth there is unsure. At 400 °C in rev-vdW-DF2; 400 °C in optB88-vdW the cycles don't settle, but swing, and their mean is given. Such swings need the model's uniform layer, and may not be real. Up to 400 °C the film is etched as IrO3 in only some functionals (350 to 400 °C in rev-vdW-DF2; 375 to 400 °C in optB88-vdW; 50 to 400 °C in RPBE), so that may be their error. At 50 °C that gas's vapour pressure is about 1e-21 Pa in rev-vdW-DF2, 1e-30 Pa in r²SCAN+rVV10, 1e-22 Pa in optB88-vdW and 1e2 Pa in RPBE. Near or below the simulated amounts of O*, DFT's layers rebuild the face or react, so their saturation is unsure, and a real face may go on reacting.", "r²SCAN+rVV10": 773.0, "optB88-vdW": 573.0}, {"member": "Ir(211)", "note": "None up to 923 K in RPBE. With shared crowding, none. At 325 °C rev-vdW-DF2 favours solid C after Ir(cod)Cp, by 1.30 eV an atom; and IrO2 after O3, by 1.00 eV an atom. The model keeps such atoms on top, for another dose to remove, so a real film may be less pure, or that solid. In the model all sites are alike, and each fragment and top has the best place that was found, so on this face every site can act as the step's edge, and the terraces have no paths of their own. As the precursor lands, a ligand already lets go of much of its hold on the metal, so its binding includes that, and its first barriers aren't those of the whole molecule. Whether a search finds such a form is partly chance, and can make similar precursors' binding differ by over 2 eV. The precursor's carbon has no sink in the model's main runs, so any that stays shuts the face, and limits the growth by assumption. A lack of deposition by the precursor alone, or a window's upper end, is therefore no sign that it's stable. In the other limit, if its carbon can also become graphite with no barrier, which may be too easy, the precursor alone first goes on depositing at 400 °C in rev-vdW-DF2. Only bare C atoms and chains become graphite, so any other fragments can jam the face, and delay that by over 100 K. IrO2 or IrO3 leaves as fast as its vapour pressure in the model allows at 325 and 400 to 650 °C in rev-vdW-DF2; 500 to 650 °C in r²SCAN+rVV10; 325 to 650 °C in optB88-vdW; 75 °C in RPBE. That rate is an upper bound, and the pressure can be several powers of ten off, so any etching, onset or end of growth there is unsure. At 250 to 300 °C in rev-vdW-DF2; 150 °C in r²SCAN+rVV10 the cycles don't settle, but swing, and their mean is given. Such swings need the model's uniform layer, and may not be real. Up to 400 °C the film is etched as IrO3 in only some functionals (400 °C in rev-vdW-DF2; 50 to 400 °C in RPBE), so that may be their error. At 50 °C that gas's vapour pressure is about 1e-21 Pa in rev-vdW-DF2, 1e-30 Pa in r²SCAN+rVV10, 1e-22 Pa in optB88-vdW and 1e2 Pa in RPBE. In rev-vdW-DF2 at 50 to 75, 125 to 275 and 350 to 475 °C the cycles leave over 1.5 units of adsorbed oxide on each nm². It's crowded by its footprint, a rough rule on which the growth can depend strongly.", "rev-vdW-DF2": 523.0, "r²SCAN+rVV10": 598.0, "optB88-vdW": 498.0}], "agreement": {"margin": 25.0, "all methods": {"on_each_member's_sign": {"agree": 3, "disagree": 0}, "on_each_pair's_order": {"agree": 2, "disagree": 0, "too_close_to_tell": 1}}, "optB88-vdW against r²SCAN+rVV10": {"on_each_member's_sign": {"agree": 3, "disagree": 0}, "on_each_pair's_order": {"agree": 2, "disagree": 0, "too_close_to_tell": 1}, "mean_difference": -100.0, "mean_absolute_difference_as_percent_of_the_mean_size": 15.8, "mean_absolute_difference_in_changes_between_members_as_percent_of_their_mean_size": 80.0}, "rev-vdW-DF2 against r²SCAN+rVV10": {"on_each_member's_sign": {"agree": 2, "disagree": 0}, "on_each_pair's_order": {"agree": 0, "disagree": 0, "too_close_to_tell": 1}, "mean_difference": -50.0, "mean_absolute_difference_as_percent_of_the_mean_size": 8.9, "mean_absolute_difference_in_changes_between_members_as_percent_of_their_mean_size": 66.7}}}, {"quantity": "the lowest temperature at which one dose of the precursor by itself leaves a C atom a nm² in broken ligands, in K", "methods_and_checks": ["Our own mean-field simulations of thermal ALD on one face of the film, every 25 °C from 50 to 650 °C, with rate constants from plane-wave DFT: rev-vdW-DF2's structures and vibrations, and each functional's single points. Doses are 10 Pa of the precursor for 2 s and 100 Pa of each co-reactant for 10 s. optB88-vdW is close kin to rev-vdW-DF2, and RPBE has no dispersion, which can give a molecule a false barrier to landing. The model has only the film's own surface and buries free carbon only where a quantity says so, so it can miss the decomposition that ends a real window. It assumes that by-products never return, so that an uphill cycle can run, that a dose of Si or B limits itself, and that just one layer of a compound film can react in a cycle, and mixes freely. It also assumes that H and a co-reactant's own species don't crowd the precursor's, though in DFT's layers they do. Many windows rest on that, so a note gives rev-vdW-DF2's value with shared crowding where it differs. Each cycle has its own list of steps, whose choice can change a carbon-bearing precursor's growth hundreds of times, and decide whether there is any. A full layer can jam, since a step's products need their whole size in it, which can give a false lack of growth. Growth can be very sensitive to those sizes: making one residue 7% smaller cut one cycle's a hundredfold, and giving fragments that differ only in H their own sizes, in place of one, moved some onsets by over 200 K, in several functionals alike. Growth counts as the film's where it's near its composition, the precursor doesn't go on depositing with its residues, and no one foreign solid stays favoured, with over one atom a nm² of its foreign elements on the face, through all the doses (in unlimited growth, the precursor's) of the last cycle, or of most of the last ones where they swing. One usually is after some dose, so a real film may be impure. Growth doesn't count as self-limited where a longer dose of the precursor, or of a co-reactant with Al or Zn, was found to raise the deposit steeply, to several layers. All four functionals put every checked deposition from a halide, a carbonyl or RuO4 too far uphill, by about half of its enthalpy's mean size, so a lack of growth, or etching, may be false even where they agree. This model missed our pass mark against published processes (70% of each outcome right, and temperatures within 50 K, better than guessing their median and 75% in order). So did an earlier version, whose cases guided its changes. It ran at its own doses, on flat faces, and is fitted to no case, but wasn't built blind to any. Growth counted, self-limited or not, at any temperature that the paper tried, unless one foreign solid stayed favoured. The figures are rev-vdW-DF2's. Its new cases are too few for a pass. Of 6 processes that grew the metal, it grew it in 3, but all of those are just old cases with one more dose. In 6 that grew an oxide or a nitride, it grew no metal, but nothing else either. For 7 precursors, its temperatures of decomposition were a mean 219 K from the published ones (42% of the absolute temperature; +162 K with its sign), or 120 K (23%; +40 K) if their carbon can become graphite, against 85 K for guessing their median. Many of the published ones are only upper bounds, and one is disputed. On the old cases, which are no test of the changes, it grew the metal in 19 of the 24 that did (RPBE in 4, and rev-vdW-DF2 in 2 if every adsorbate crowds every other), and wrongly in 3 of the 11 that didn't. It was off by 78 K (16%; +58 K) in 18 lowest reported temperatures of growth, against 47 K for guessing, and by 267 K (50%; +255 K) in 8 of decomposition, or 126 K (24%; +37 K) with graphite, against 86 K. Temperatures outside 50 to 650 °C count as those ends, and without graphite 9 of the 15 precursors didn't decompose below 650 °C. Most of the processes that grew the metal burn the ligands of Ru, Rh or Ir, and none confirms the model's growth from a chloride, or of a silicide or an aluminide. The model also missed our pass mark on published processes for Co, Cu, Ni, Pt, W and four nitrides, with no silicide or aluminide among them. They were listed beforehand, but the model was then changed after runs on closely related cycles, and a few weren't calculated. In rev-vdW-DF2 it grew the metal in 13 of 15 that did (7 if every adsorbate crowds every other, and 4 in RPBE), though two of those were only a Cu precursor's own decomposition. The count stayed at 13 until more of nitrogen's steps were added, which made it 14, but that came after these results had been seen, so the gain is no test. It grew the metal in just 2 of 12 more that had been set aside as poorer tests. It grew a conducting nitride in 2 of 10 that did, and only from 450 °C. Of 28 that gave an oxide, another nitride or nothing, it wrongly grew the conductor in 11 (4 with that crowding), and nothing in 14. With O₂ or O₃ as the only co-reactant, all 12 processes of Co, Cu, Ni and W really gave oxides, but it gave the metal in 7. It was off by a mean 122 K (23% of the absolute temperature; +89 K with its sign) in 11 lowest reported temperatures of growth, most of all on the nitrides, against 79 K for guessing their median. In 11 temperatures of decomposition, many only bounds and none on Cu or Ni, it was off by 264 K (51%; +264 K), or 135 K (26%; +84 K) with graphite, against 66 K. Those figures count as 650 °C the 2 that didn't grow below that, and the 7 that didn't decompose (1 with graphite)."], "members": [{"member": "Ir(100)", "note": "Perhaps lower in rev-vdW-DF2, r²SCAN+rVV10 and optB88-vdW. The precursor's carbon has no sink in the model's main runs, so any that stays shuts the face, and limits the growth by assumption. A lack of deposition by the precursor alone, or a window's upper end, is therefore no sign that it's stable. In the other limit, if its carbon can also become graphite with no barrier, which may be too easy, the precursor alone first goes on depositing at 300 °C in rev-vdW-DF2. Only bare C atoms and chains become graphite, so any other fragments can jam the face, and delay that by over 100 K.", "rev-vdW-DF2": 323.0, "r²SCAN+rVV10": 323.0, "optB88-vdW": 323.0, "RPBE": 773.0}, {"member": "Ir(111)", "note": "None up to 923 K in RPBE. Perhaps lower in rev-vdW-DF2, r²SCAN+rVV10 and optB88-vdW. The precursor's carbon has no sink in the model's main runs, so any that stays shuts the face, and limits the growth by assumption. A lack of deposition by the precursor alone, or a window's upper end, is therefore no sign that it's stable. In the other limit, if its carbon can also become graphite with no barrier, which may be too easy, the precursor alone first goes on depositing at 450 °C in rev-vdW-DF2. Only bare C atoms and chains become graphite, so any other fragments can jam the face, and delay that by over 100 K.", "rev-vdW-DF2": 323.0, "r²SCAN+rVV10": 323.0, "optB88-vdW": 323.0}, {"member": "Ir(211)", "note": "Perhaps lower in rev-vdW-DF2, r²SCAN+rVV10, optB88-vdW and RPBE. In the model all sites are alike, and each fragment and top has the best place that was found, so on this face every site can act as the step's edge, and the terraces have no paths of their own. As the precursor lands, a ligand already lets go of much of its hold on the metal, so its binding includes that, and its first barriers aren't those of the whole molecule. Whether a search finds such a form is partly chance, and can make similar precursors' binding differ by over 2 eV. The precursor's carbon has no sink in the model's main runs, so any that stays shuts the face, and limits the growth by assumption. A lack of deposition by the precursor alone, or a window's upper end, is therefore no sign that it's stable. In the other limit, if its carbon can also become graphite with no barrier, which may be too easy, the precursor alone first goes on depositing at 400 °C in rev-vdW-DF2. Only bare C atoms and chains become graphite, so any other fragments can jam the face, and delay that by over 100 K.", "rev-vdW-DF2": 323.0, "r²SCAN+rVV10": 323.0, "optB88-vdW": 323.0, "RPBE": 323.0}], "agreement": {"margin": 25.0, "all methods but RPBE": {"on_each_member's_sign": {"agree": 3, "disagree": 0}, "on_each_pair's_order": {"agree": 0, "disagree": 0, "too_close_to_tell": 3}}, "all methods": {"on_each_member's_sign": {"agree": 3, "disagree": 0}, "on_each_pair's_order": {"agree": 0, "disagree": 0, "too_close_to_tell": 3}}, "r²SCAN+rVV10 against rev-vdW-DF2": {"on_each_member's_sign": {"agree": 3, "disagree": 0}, "on_each_pair's_order": {"agree": 0, "disagree": 0, "too_close_to_tell": 3}, "mean_difference": 0.0, "mean_absolute_difference_as_percent_of_the_mean_size": 0.0, "mean_absolute_difference_in_changes_between_members_as_percent_of_their_mean_size": null}, "optB88-vdW against rev-vdW-DF2": {"on_each_member's_sign": {"agree": 3, "disagree": 0}, "on_each_pair's_order": {"agree": 0, "disagree": 0, "too_close_to_tell": 3}, "mean_difference": 0.0, "mean_absolute_difference_as_percent_of_the_mean_size": 0.0, "mean_absolute_difference_in_changes_between_members_as_percent_of_their_mean_size": null}, "RPBE against rev-vdW-DF2": {"on_each_member's_sign": {"agree": 2, "disagree": 0}, "on_each_pair's_order": {"agree": 0, "disagree": 0, "too_close_to_tell": 1}, "mean_difference": 225.0, "mean_absolute_difference_as_percent_of_the_mean_size": 69.7, "mean_absolute_difference_in_changes_between_members_as_percent_of_their_mean_size": null}}}, {"quantity": "the lowest temperature at which the precursor by itself goes on depositing if its carbon can also become graphite with no barrier, in K", "methods_and_checks": ["Our own mean-field simulations of thermal ALD on one face of the film, every 25 °C from 50 to 650 °C, with rate constants from plane-wave DFT: rev-vdW-DF2's structures and vibrations, and each functional's single points. Doses are 10 Pa of the precursor for 2 s and 100 Pa of each co-reactant for 10 s. optB88-vdW is close kin to rev-vdW-DF2, and RPBE has no dispersion, which can give a molecule a false barrier to landing. The model has only the film's own surface and buries free carbon only where a quantity says so, so it can miss the decomposition that ends a real window. It assumes that by-products never return, so that an uphill cycle can run, that a dose of Si or B limits itself, and that just one layer of a compound film can react in a cycle, and mixes freely. It also assumes that H and a co-reactant's own species don't crowd the precursor's, though in DFT's layers they do. Many windows rest on that, so a note gives rev-vdW-DF2's value with shared crowding where it differs. Each cycle has its own list of steps, whose choice can change a carbon-bearing precursor's growth hundreds of times, and decide whether there is any. A full layer can jam, since a step's products need their whole size in it, which can give a false lack of growth. Growth can be very sensitive to those sizes: making one residue 7% smaller cut one cycle's a hundredfold, and giving fragments that differ only in H their own sizes, in place of one, moved some onsets by over 200 K, in several functionals alike. Growth counts as the film's where it's near its composition, the precursor doesn't go on depositing with its residues, and no one foreign solid stays favoured, with over one atom a nm² of its foreign elements on the face, through all the doses (in unlimited growth, the precursor's) of the last cycle, or of most of the last ones where they swing. One usually is after some dose, so a real film may be impure. Growth doesn't count as self-limited where a longer dose of the precursor, or of a co-reactant with Al or Zn, was found to raise the deposit steeply, to several layers. All four functionals put every checked deposition from a halide, a carbonyl or RuO4 too far uphill, by about half of its enthalpy's mean size, so a lack of growth, or etching, may be false even where they agree. This model missed our pass mark against published processes (70% of each outcome right, and temperatures within 50 K, better than guessing their median and 75% in order). So did an earlier version, whose cases guided its changes. It ran at its own doses, on flat faces, and is fitted to no case, but wasn't built blind to any. Growth counted, self-limited or not, at any temperature that the paper tried, unless one foreign solid stayed favoured. The figures are rev-vdW-DF2's. Its new cases are too few for a pass. Of 6 processes that grew the metal, it grew it in 3, but all of those are just old cases with one more dose. In 6 that grew an oxide or a nitride, it grew no metal, but nothing else either. For 7 precursors, its temperatures of decomposition were a mean 219 K from the published ones (42% of the absolute temperature; +162 K with its sign), or 120 K (23%; +40 K) if their carbon can become graphite, against 85 K for guessing their median. Many of the published ones are only upper bounds, and one is disputed. On the old cases, which are no test of the changes, it grew the metal in 19 of the 24 that did (RPBE in 4, and rev-vdW-DF2 in 2 if every adsorbate crowds every other), and wrongly in 3 of the 11 that didn't. It was off by 78 K (16%; +58 K) in 18 lowest reported temperatures of growth, against 47 K for guessing, and by 267 K (50%; +255 K) in 8 of decomposition, or 126 K (24%; +37 K) with graphite, against 86 K. Temperatures outside 50 to 650 °C count as those ends, and without graphite 9 of the 15 precursors didn't decompose below 650 °C. Most of the processes that grew the metal burn the ligands of Ru, Rh or Ir, and none confirms the model's growth from a chloride, or of a silicide or an aluminide. The model also missed our pass mark on published processes for Co, Cu, Ni, Pt, W and four nitrides, with no silicide or aluminide among them. They were listed beforehand, but the model was then changed after runs on closely related cycles, and a few weren't calculated. In rev-vdW-DF2 it grew the metal in 13 of 15 that did (7 if every adsorbate crowds every other, and 4 in RPBE), though two of those were only a Cu precursor's own decomposition. The count stayed at 13 until more of nitrogen's steps were added, which made it 14, but that came after these results had been seen, so the gain is no test. It grew the metal in just 2 of 12 more that had been set aside as poorer tests. It grew a conducting nitride in 2 of 10 that did, and only from 450 °C. Of 28 that gave an oxide, another nitride or nothing, it wrongly grew the conductor in 11 (4 with that crowding), and nothing in 14. With O₂ or O₃ as the only co-reactant, all 12 processes of Co, Cu, Ni and W really gave oxides, but it gave the metal in 7. It was off by a mean 122 K (23% of the absolute temperature; +89 K with its sign) in 11 lowest reported temperatures of growth, most of all on the nitrides, against 79 K for guessing their median. In 11 temperatures of decomposition, many only bounds and none on Cu or Ni, it was off by 264 K (51%; +264 K), or 135 K (26%; +84 K) with graphite, against 66 K. Those figures count as 650 °C the 2 that didn't grow below that, and the 7 that didn't decompose (1 with graphite)."], "members": [{"member": "Ir(100)", "note": "No temperature can be given in RPBE. The precursor's carbon has no sink in the model's main runs, so any that stays shuts the face, and limits the growth by assumption. A lack of deposition by the precursor alone, or a window's upper end, is therefore no sign that it's stable. In the other limit, if its carbon can also become graphite with no barrier, which may be too easy, the precursor alone first goes on depositing at 300 °C in rev-vdW-DF2. Only bare C atoms and chains become graphite, so any other fragments can jam the face, and delay that by over 100 K.", "rev-vdW-DF2": 573.0, "r²SCAN+rVV10": 573.0, "optB88-vdW": 598.0}, {"member": "Ir(111)", "note": "No temperature can be given in RPBE. With shared crowding, 698 K. The precursor's carbon has no sink in the model's main runs, so any that stays shuts the face, and limits the growth by assumption. A lack of deposition by the precursor alone, or a window's upper end, is therefore no sign that it's stable. In the other limit, if its carbon can also become graphite with no barrier, which may be too easy, the precursor alone first goes on depositing at 450 °C in rev-vdW-DF2. Only bare C atoms and chains become graphite, so any other fragments can jam the face, and delay that by over 100 K.", "rev-vdW-DF2": 723.0, "r²SCAN+rVV10": 773.0, "optB88-vdW": 748.0}, {"member": "Ir(211)", "note": "With shared crowding, 648 K. In the model all sites are alike, and each fragment and top has the best place that was found, so on this face every site can act as the step's edge, and the terraces have no paths of their own. As the precursor lands, a ligand already lets go of much of its hold on the metal, so its binding includes that, and its first barriers aren't those of the whole molecule. Whether a search finds such a form is partly chance, and can make similar precursors' binding differ by over 2 eV. The precursor's carbon has no sink in the model's main runs, so any that stays shuts the face, and limits the growth by assumption. A lack of deposition by the precursor alone, or a window's upper end, is therefore no sign that it's stable. In the other limit, if its carbon can also become graphite with no barrier, which may be too easy, the precursor alone first goes on depositing at 400 °C in rev-vdW-DF2. Only bare C atoms and chains become graphite, so any other fragments can jam the face, and delay that by over 100 K.", "rev-vdW-DF2": 673.0, "r²SCAN+rVV10": 673.0, "optB88-vdW": 673.0, "RPBE": 573.0}], "agreement": {"margin": 25.0, "all methods but RPBE": {"on_each_member's_sign": {"agree": 3, "disagree": 0}, "on_each_pair's_order": {"agree": 3, "disagree": 0}}, "all methods": {"on_each_member's_sign": {"agree": 3, "disagree": 0}, "on_each_pair's_order": {"agree": 3, "disagree": 0}}, "r²SCAN+rVV10 against rev-vdW-DF2": {"on_each_member's_sign": {"agree": 3, "disagree": 0}, "on_each_pair's_order": {"agree": 3, "disagree": 0}, "mean_difference": 16.7, "mean_absolute_difference_as_percent_of_the_mean_size": 2.5, "mean_absolute_difference_in_changes_between_members_as_percent_of_their_mean_size": 33.3}, "optB88-vdW against rev-vdW-DF2": {"on_each_member's_sign": {"agree": 3, "disagree": 0}, "on_each_pair's_order": {"agree": 3, "disagree": 0}, "mean_difference": 16.7, "mean_absolute_difference_as_percent_of_the_mean_size": 2.5, "mean_absolute_difference_in_changes_between_members_as_percent_of_their_mean_size": 16.7}}}, {"quantity": "the width of the film's window of self-limited growth up to 400 °C, in K (25 for each temperature in it)", "methods_and_checks": ["Our own mean-field simulations of thermal ALD on one face of the film, every 25 °C from 50 to 650 °C, with rate constants from plane-wave DFT: rev-vdW-DF2's structures and vibrations, and each functional's single points. Doses are 10 Pa of the precursor for 2 s and 100 Pa of each co-reactant for 10 s. optB88-vdW is close kin to rev-vdW-DF2, and RPBE has no dispersion, which can give a molecule a false barrier to landing. The model has only the film's own surface and buries free carbon only where a quantity says so, so it can miss the decomposition that ends a real window. It assumes that by-products never return, so that an uphill cycle can run, that a dose of Si or B limits itself, and that just one layer of a compound film can react in a cycle, and mixes freely. It also assumes that H and a co-reactant's own species don't crowd the precursor's, though in DFT's layers they do. Many windows rest on that, so a note gives rev-vdW-DF2's value with shared crowding where it differs. Each cycle has its own list of steps, whose choice can change a carbon-bearing precursor's growth hundreds of times, and decide whether there is any. A full layer can jam, since a step's products need their whole size in it, which can give a false lack of growth. Growth can be very sensitive to those sizes: making one residue 7% smaller cut one cycle's a hundredfold, and giving fragments that differ only in H their own sizes, in place of one, moved some onsets by over 200 K, in several functionals alike. Growth counts as the film's where it's near its composition, the precursor doesn't go on depositing with its residues, and no one foreign solid stays favoured, with over one atom a nm² of its foreign elements on the face, through all the doses (in unlimited growth, the precursor's) of the last cycle, or of most of the last ones where they swing. One usually is after some dose, so a real film may be impure. Growth doesn't count as self-limited where a longer dose of the precursor, or of a co-reactant with Al or Zn, was found to raise the deposit steeply, to several layers. All four functionals put every checked deposition from a halide, a carbonyl or RuO4 too far uphill, by about half of its enthalpy's mean size, so a lack of growth, or etching, may be false even where they agree. This model missed our pass mark against published processes (70% of each outcome right, and temperatures within 50 K, better than guessing their median and 75% in order). So did an earlier version, whose cases guided its changes. It ran at its own doses, on flat faces, and is fitted to no case, but wasn't built blind to any. Growth counted, self-limited or not, at any temperature that the paper tried, unless one foreign solid stayed favoured. The figures are rev-vdW-DF2's. Its new cases are too few for a pass. Of 6 processes that grew the metal, it grew it in 3, but all of those are just old cases with one more dose. In 6 that grew an oxide or a nitride, it grew no metal, but nothing else either. For 7 precursors, its temperatures of decomposition were a mean 219 K from the published ones (42% of the absolute temperature; +162 K with its sign), or 120 K (23%; +40 K) if their carbon can become graphite, against 85 K for guessing their median. Many of the published ones are only upper bounds, and one is disputed. On the old cases, which are no test of the changes, it grew the metal in 19 of the 24 that did (RPBE in 4, and rev-vdW-DF2 in 2 if every adsorbate crowds every other), and wrongly in 3 of the 11 that didn't. It was off by 78 K (16%; +58 K) in 18 lowest reported temperatures of growth, against 47 K for guessing, and by 267 K (50%; +255 K) in 8 of decomposition, or 126 K (24%; +37 K) with graphite, against 86 K. Temperatures outside 50 to 650 °C count as those ends, and without graphite 9 of the 15 precursors didn't decompose below 650 °C. Most of the processes that grew the metal burn the ligands of Ru, Rh or Ir, and none confirms the model's growth from a chloride, or of a silicide or an aluminide. The model also missed our pass mark on published processes for Co, Cu, Ni, Pt, W and four nitrides, with no silicide or aluminide among them. They were listed beforehand, but the model was then changed after runs on closely related cycles, and a few weren't calculated. In rev-vdW-DF2 it grew the metal in 13 of 15 that did (7 if every adsorbate crowds every other, and 4 in RPBE), though two of those were only a Cu precursor's own decomposition. The count stayed at 13 until more of nitrogen's steps were added, which made it 14, but that came after these results had been seen, so the gain is no test. It grew the metal in just 2 of 12 more that had been set aside as poorer tests. It grew a conducting nitride in 2 of 10 that did, and only from 450 °C. Of 28 that gave an oxide, another nitride or nothing, it wrongly grew the conductor in 11 (4 with that crowding), and nothing in 14. With O₂ or O₃ as the only co-reactant, all 12 processes of Co, Cu, Ni and W really gave oxides, but it gave the metal in 7. It was off by a mean 122 K (23% of the absolute temperature; +89 K with its sign) in 11 lowest reported temperatures of growth, most of all on the nitrides, against 79 K for guessing their median. In 11 temperatures of decomposition, many only bounds and none on Cu or Ni, it was off by 264 K (51%; +264 K), or 135 K (26%; +84 K) with graphite, against 66 K. Those figures count as 650 °C the 2 that didn't grow below that, and the 7 that didn't decompose (1 with graphite)."], "members": [{"member": "Ir(100)", "note": "With shared crowding, 0 K. The precursor's own deposition leaves 75 K of rev-vdW-DF2's window if its carbon can also become graphite with no barrier. At 300 °C rev-vdW-DF2 favours solid C after Ir(cod)Cp, by 0.90 eV an atom; and IrO2 after O3, by 0.43 eV an atom. The model keeps such atoms on top, for another dose to remove, so a real film may be less pure, or that solid. The precursor's carbon has no sink in the model's main runs, so any that stays shuts the face, and limits the growth by assumption. A lack of deposition by the precursor alone, or a window's upper end, is therefore no sign that it's stable. In the other limit, if its carbon can also become graphite with no barrier, which may be too easy, the precursor alone first goes on depositing at 300 °C in rev-vdW-DF2. Only bare C atoms and chains become graphite, so any other fragments can jam the face, and delay that by over 100 K. IrO2 or IrO3 leaves as fast as its vapour pressure in the model allows at 325 to 650 °C in rev-vdW-DF2; 500 to 650 °C in r²SCAN+rVV10; 350 to 650 °C in optB88-vdW. That rate is an upper bound, and the pressure can be several powers of ten off, so any etching, onset or end of growth there is unsure. At 250 °C in r²SCAN+rVV10 the cycles don't settle, but swing, and their mean is given. Such swings need the model's uniform layer, and may not be real. Up to 400 °C the film is etched as IrO3 in only some functionals (400 °C in rev-vdW-DF2; 400 °C in optB88-vdW; 50 to 400 °C in RPBE), so that may be their error. At 50 °C that gas's vapour pressure is about 1e-21 Pa in rev-vdW-DF2, 1e-30 Pa in r²SCAN+rVV10, 1e-22 Pa in optB88-vdW and 1e2 Pa in RPBE.", "rev-vdW-DF2": 150.0, "r²SCAN+rVV10": 175.0, "optB88-vdW": 150.0, "RPBE": 0.0}, {"member": "Ir(111)", "note": "The precursor's carbon has no sink in the model's main runs, so any that stays shuts the face, and limits the growth by assumption. A lack of deposition by the precursor alone, or a window's upper end, is therefore no sign that it's stable. In the other limit, if its carbon can also become graphite with no barrier, which may be too easy, the precursor alone first goes on depositing at 450 °C in rev-vdW-DF2. Only bare C atoms and chains become graphite, so any other fragments can jam the face, and delay that by over 100 K. IrO2 or IrO3 leaves as fast as its vapour pressure in the model allows at 325 to 350 and 425 to 650 °C in rev-vdW-DF2; 500 to 650 °C in r²SCAN+rVV10; 350 to 650 °C in optB88-vdW. That rate is an upper bound, and the pressure can be several powers of ten off, so any etching, onset or end of growth there is unsure. At 400 °C in rev-vdW-DF2; 400 °C in optB88-vdW the cycles don't settle, but swing, and their mean is given. Such swings need the model's uniform layer, and may not be real. Up to 400 °C the film is etched as IrO3 in only some functionals (350 to 400 °C in rev-vdW-DF2; 375 to 400 °C in optB88-vdW; 50 to 400 °C in RPBE), so that may be their error. At 50 °C that gas's vapour pressure is about 1e-21 Pa in rev-vdW-DF2, 1e-30 Pa in r²SCAN+rVV10, 1e-22 Pa in optB88-vdW and 1e2 Pa in RPBE. Near or below the simulated amounts of O*, DFT's layers rebuild the face or react, so their saturation is unsure, and a real face may go on reacting.", "rev-vdW-DF2": 0.0, "r²SCAN+rVV10": 0.0, "optB88-vdW": 50.0, "RPBE": 0.0}, {"member": "Ir(211)", "note": "With shared crowding, 0 K. At 325 °C rev-vdW-DF2 favours solid C after Ir(cod)Cp, by 1.30 eV an atom; and IrO2 after O3, by 1.00 eV an atom. The model keeps such atoms on top, for another dose to remove, so a real film may be less pure, or that solid. In the model all sites are alike, and each fragment and top has the best place that was found, so on this face every site can act as the step's edge, and the terraces have no paths of their own. As the precursor lands, a ligand already lets go of much of its hold on the metal, so its binding includes that, and its first barriers aren't those of the whole molecule. Whether a search finds such a form is partly chance, and can make similar precursors' binding differ by over 2 eV. The precursor's carbon has no sink in the model's main runs, so any that stays shuts the face, and limits the growth by assumption. A lack of deposition by the precursor alone, or a window's upper end, is therefore no sign that it's stable. In the other limit, if its carbon can also become graphite with no barrier, which may be too easy, the precursor alone first goes on depositing at 400 °C in rev-vdW-DF2. Only bare C atoms and chains become graphite, so any other fragments can jam the face, and delay that by over 100 K. IrO2 or IrO3 leaves as fast as its vapour pressure in the model allows at 325 and 400 to 650 °C in rev-vdW-DF2; 500 to 650 °C in r²SCAN+rVV10; 325 to 650 °C in optB88-vdW; 75 °C in RPBE. That rate is an upper bound, and the pressure can be several powers of ten off, so any etching, onset or end of growth there is unsure. At 250 to 300 °C in rev-vdW-DF2; 150 °C in r²SCAN+rVV10 the cycles don't settle, but swing, and their mean is given. Such swings need the model's uniform layer, and may not be real. Up to 400 °C the film is etched as IrO3 in only some functionals (400 °C in rev-vdW-DF2; 50 to 400 °C in RPBE), so that may be their error. At 50 °C that gas's vapour pressure is about 1e-21 Pa in rev-vdW-DF2, 1e-30 Pa in r²SCAN+rVV10, 1e-22 Pa in optB88-vdW and 1e2 Pa in RPBE. In rev-vdW-DF2 at 50 to 75, 125 to 275 and 350 to 475 °C the cycles leave over 1.5 units of adsorbed oxide on each nm². It's crowded by its footprint, a rough rule on which the growth can depend strongly.", "rev-vdW-DF2": 150.0, "r²SCAN+rVV10": 100.0, "optB88-vdW": 175.0, "RPBE": 0.0}], "agreement": {"margin": 25.0, "all methods but RPBE": {"on_each_member's_sign": {"agree": 2, "disagree": 0, "too_close_to_tell": 1}, "on_each_pair's_order": {"agree": 2, "disagree": 0, "too_close_to_tell": 1}}, "all methods": {"on_each_member's_sign": {"agree": 0, "disagree": 0, "too_close_to_tell": 3}, "on_each_pair's_order": {"agree": 0, "disagree": 0, "too_close_to_tell": 3}}, "r²SCAN+rVV10 against rev-vdW-DF2": {"on_each_member's_sign": {"agree": 2, "disagree": 0, "too_close_to_tell": 1}, "on_each_pair's_order": {"agree": 2, "disagree": 0, "too_close_to_tell": 1}, "mean_difference": -8.33, "mean_absolute_difference_as_percent_of_the_mean_size": 25.0, "mean_absolute_difference_in_changes_between_members_as_percent_of_their_mean_size": 50.0}, "optB88-vdW against rev-vdW-DF2": {"on_each_member's_sign": {"agree": 2, "disagree": 0, "too_close_to_tell": 1}, "on_each_pair's_order": {"agree": 2, "disagree": 0, "too_close_to_tell": 1}, "mean_difference": 25.0, "mean_absolute_difference_as_percent_of_the_mean_size": 25.0, "mean_absolute_difference_in_changes_between_members_as_percent_of_their_mean_size": 33.3}, "RPBE against rev-vdW-DF2": {"on_each_member's_sign": {"agree": 0, "disagree": 0, "too_close_to_tell": 3}, "on_each_pair's_order": {"agree": 0, "disagree": 0, "too_close_to_tell": 3}, "mean_difference": -100.0, "mean_absolute_difference_as_percent_of_the_mean_size": 100.0, "mean_absolute_difference_in_changes_between_members_as_percent_of_their_mean_size": 100.0}}}]}